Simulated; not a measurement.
{"series": "Thermal ALD from Ti(N(CH3)2)4 and Si3H8", "what_changes": "the film or its face", "about": "These values are gathered from the members' own records, and the series may have further members that aren't given here. A pair of members is compared in the methods that have both. The methods disagree on it if two put it in opposite orders, each by more than any stated margin, and it's otherwise too close to tell if one is within that margin. Signs are counted likewise. A percentage is null where the mean size is within the margin. Agreement between methods doesn't show that they're right.", "quantities": [{"quantity": "the lowest temperature at which the precursor by itself goes on depositing its metal, or a carbide, nitride, oxide or phosphide of it, in K", "methods_and_checks": ["Our own mean-field simulations of thermal ALD on one face of the film, every 25 °C from 50 to 650 °C, with rate constants from plane-wave DFT: rev-vdW-DF2's structures and vibrations, and each functional's single points. Doses are 10 Pa of the precursor for 2 s and 100 Pa of each co-reactant for 10 s. optB88-vdW is close kin to rev-vdW-DF2, and RPBE has no dispersion, which can give a molecule a false barrier to landing. The model has only the film's own surface and buries free carbon only where a quantity says so, so it can miss the decomposition that ends a real window. It assumes that by-products never return, so that an uphill cycle can run, that a dose of Si or B limits itself, and that just one layer of a compound film can react in a cycle, and mixes freely. It also assumes that H and a co-reactant's own species don't crowd the precursor's, though in DFT's layers they do. Many windows rest on that, so a note gives rev-vdW-DF2's value with shared crowding where it differs. Each cycle has its own list of steps, whose choice can change a carbon-bearing precursor's growth hundreds of times, and decide whether there is any. A full layer can jam, since a step's products need their whole size in it, which can give a false lack of growth. Growth can be very sensitive to those sizes: making one residue 7% smaller cut one cycle's a hundredfold, and giving fragments that differ only in H their own sizes, in place of one, moved some onsets by over 200 K, in several functionals alike. Growth counts as the film's where it's near its composition, the precursor doesn't go on depositing with its residues, and no one foreign solid stays favoured, with over one atom a nm² of its foreign elements on the face, through all the doses (in unlimited growth, the precursor's) of the last cycle, or of most of the last ones where they swing. One usually is after some dose, so a real film may be impure. Growth doesn't count as self-limited where a longer dose of the precursor, or of a co-reactant with Al or Zn, was found to raise the deposit steeply, to several layers. All four functionals put every checked deposition from a halide, a carbonyl or RuO4 too far uphill, by about half of its enthalpy's mean size, so a lack of growth, or etching, may be false even where they agree. This model missed our pass mark against published processes (70% of each outcome right, and temperatures within 50 K, better than guessing their median and 75% in order). So did an earlier version, whose cases guided its changes. It ran at its own doses, on flat faces, and is fitted to no case, but wasn't built blind to any. Growth counted, self-limited or not, at any temperature that the paper tried, unless one foreign solid stayed favoured. The figures are rev-vdW-DF2's. Its new cases are too few for a pass. Of 6 processes that grew the metal, it grew it in 3, but all of those are just old cases with one more dose. In 6 that grew an oxide or a nitride, it grew no metal, but nothing else either. For 7 precursors, its temperatures of decomposition were a mean 219 K from the published ones (42% of the absolute temperature; +162 K with its sign), or 120 K (23%; +40 K) if their carbon can become graphite, against 85 K for guessing their median. Many of the published ones are only upper bounds, and one is disputed. On the old cases, which are no test of the changes, it grew the metal in 19 of the 24 that did (RPBE in 4, and rev-vdW-DF2 in 2 if every adsorbate crowds every other), and wrongly in 3 of the 11 that didn't. It was off by 78 K (16%; +58 K) in 18 lowest reported temperatures of growth, against 47 K for guessing, and by 267 K (50%; +255 K) in 8 of decomposition, or 126 K (24%; +37 K) with graphite, against 86 K. Temperatures outside 50 to 650 °C count as those ends, and without graphite 9 of the 15 precursors didn't decompose below 650 °C. Most of the processes that grew the metal burn the ligands of Ru, Rh or Ir, and none confirms the model's growth from a chloride, or of a silicide or an aluminide. The model also missed our pass mark on published processes for Co, Cu, Ni, Pt, W and four nitrides, with no silicide or aluminide among them. They were listed beforehand, but the model was then changed after runs on closely related cycles, and a few weren't calculated. In rev-vdW-DF2 it grew the metal in 13 of 15 that did (7 if every adsorbate crowds every other, and 4 in RPBE), though two of those were only a Cu precursor's own decomposition. The count stayed at 13 until more of nitrogen's steps were added, which made it 14, but that came after these results had been seen, so the gain is no test. It grew the metal in just 2 of 12 more that had been set aside as poorer tests. It grew a conducting nitride in 2 of 10 that did, and only from 450 °C. Of 28 that gave an oxide, another nitride or nothing, it wrongly grew the conductor in 11 (4 with that crowding), and nothing in 14. With O₂ or O₃ as the only co-reactant, all 12 processes of Co, Cu, Ni and W really gave oxides, but it gave the metal in 7. It was off by a mean 122 K (23% of the absolute temperature; +89 K with its sign) in 11 lowest reported temperatures of growth, most of all on the nitrides, against 79 K for guessing their median. In 11 temperatures of decomposition, many only bounds and none on Cu or Ni, it was off by 264 K (51%; +264 K), or 135 K (26%; +84 K) with graphite, against 66 K. Those figures count as 650 °C the 2 that didn't grow below that, and the 7 that didn't decompose (1 with graphite)."], "members": [{"member": "C49-TiSi₂(021)", "note": "No temperature can be given in rev-vdW-DF2, r²SCAN+rVV10, optB88-vdW and RPBE. The precursor's carbon has no sink in the model's main runs, so any that stays shuts the face, and limits the growth by assumption. A lack of deposition by the precursor alone, or a window's upper end, is therefore no sign that it's stable. In the other limit, if its carbon can also become graphite with no barrier, which may be too easy, the precursor alone first goes on depositing at 600 °C in rev-vdW-DF2. Only bare C atoms and chains become graphite, so any other fragments can jam the face, and delay that by over 100 K."}, {"member": "C54-TiSi₂(111)", "note": "No temperature can be given in RPBE. With shared crowding, 448 K. Any metal from the precursor by itself grows at this compound face's rates, though it would soon cover the face, so such growth may be false. The precursor's carbon has no sink in the model's main runs, so any that stays shuts the face, and limits the growth by assumption. A lack of deposition by the precursor alone, or a window's upper end, is therefore no sign that it's stable. In the other limit, if its carbon can also become graphite with no barrier, which may be too easy, the precursor alone first goes on depositing at 150 °C in rev-vdW-DF2. Only bare C atoms and chains become graphite, so any other fragments can jam the face, and delay that by over 100 K. Near or below the simulated amounts of C*, DFT's layers rebuild the face or react, so their saturation is unsure, and a real face may go on reacting.", "rev-vdW-DF2": 523.0, "r²SCAN+rVV10": 523.0, "optB88-vdW": 473.0}, {"member": "C54-TiSi₂(131)", "note": "No temperature can be given in rev-vdW-DF2, r²SCAN+rVV10, optB88-vdW and RPBE. The precursor's carbon has no sink in the model's main runs, so any that stays shuts the face, and limits the growth by assumption. A lack of deposition by the precursor alone, or a window's upper end, is therefore no sign that it's stable. In the other limit, if its carbon can also become graphite with no barrier, which may be too easy, the precursor alone first goes on depositing at 375 °C in rev-vdW-DF2. Only bare C atoms and chains become graphite, so any other fragments can jam the face, and delay that by over 100 K."}, {"member": "TiSi(210)", "note": "No temperature can be given in RPBE. With shared crowding, 498 K. Any metal from the precursor by itself grows at this compound face's rates, though it would soon cover the face, so such growth may be false. The precursor's carbon has no sink in the model's main runs, so any that stays shuts the face, and limits the growth by assumption. A lack of deposition by the precursor alone, or a window's upper end, is therefore no sign that it's stable. In the other limit, if its carbon can also become graphite with no barrier, which may be too easy, the precursor alone first goes on depositing at 200 °C in rev-vdW-DF2. Only bare C atoms and chains become graphite, so any other fragments can jam the face, and delay that by over 100 K.", "rev-vdW-DF2": 548.0, "r²SCAN+rVV10": 598.0, "optB88-vdW": 548.0}, {"member": "Ti₅Si₃(0001)", "note": "No temperature can be given in rev-vdW-DF2, r²SCAN+rVV10, optB88-vdW and RPBE. The precursor's carbon has no sink in the model's main runs, so any that stays shuts the face, and limits the growth by assumption. A lack of deposition by the precursor alone, or a window's upper end, is therefore no sign that it's stable. In the other limit, if its carbon can also become graphite with no barrier, which may be too easy, the precursor alone still stops up to 650 °C in rev-vdW-DF2. Other residues, or fragments that don't reach bare C, can still shut the face, so that is no sign of stability either."}], "agreement": {"margin": 25.0, "all methods": {"on_each_member's_sign": {"agree": 2, "disagree": 0}, "on_each_pair's_order": {"agree": 0, "disagree": 0, "too_close_to_tell": 1}}, "r²SCAN+rVV10 against rev-vdW-DF2": {"on_each_member's_sign": {"agree": 2, "disagree": 0}, "on_each_pair's_order": {"agree": 0, "disagree": 0, "too_close_to_tell": 1}, "mean_difference": 25.0, "mean_absolute_difference_as_percent_of_the_mean_size": 4.7, "mean_absolute_difference_in_changes_between_members_as_percent_of_their_mean_size": null}, "optB88-vdW against rev-vdW-DF2": {"on_each_member's_sign": {"agree": 2, "disagree": 0}, "on_each_pair's_order": {"agree": 0, "disagree": 0, "too_close_to_tell": 1}, "mean_difference": -25.0, "mean_absolute_difference_as_percent_of_the_mean_size": 4.7, "mean_absolute_difference_in_changes_between_members_as_percent_of_their_mean_size": null}}}, {"quantity": "the lowest temperature at which one dose of the precursor by itself leaves a C atom a nm² in broken ligands, in K", "methods_and_checks": ["Our own mean-field simulations of thermal ALD on one face of the film, every 25 °C from 50 to 650 °C, with rate constants from plane-wave DFT: rev-vdW-DF2's structures and vibrations, and each functional's single points. Doses are 10 Pa of the precursor for 2 s and 100 Pa of each co-reactant for 10 s. optB88-vdW is close kin to rev-vdW-DF2, and RPBE has no dispersion, which can give a molecule a false barrier to landing. The model has only the film's own surface and buries free carbon only where a quantity says so, so it can miss the decomposition that ends a real window. It assumes that by-products never return, so that an uphill cycle can run, that a dose of Si or B limits itself, and that just one layer of a compound film can react in a cycle, and mixes freely. It also assumes that H and a co-reactant's own species don't crowd the precursor's, though in DFT's layers they do. Many windows rest on that, so a note gives rev-vdW-DF2's value with shared crowding where it differs. Each cycle has its own list of steps, whose choice can change a carbon-bearing precursor's growth hundreds of times, and decide whether there is any. A full layer can jam, since a step's products need their whole size in it, which can give a false lack of growth. Growth can be very sensitive to those sizes: making one residue 7% smaller cut one cycle's a hundredfold, and giving fragments that differ only in H their own sizes, in place of one, moved some onsets by over 200 K, in several functionals alike. Growth counts as the film's where it's near its composition, the precursor doesn't go on depositing with its residues, and no one foreign solid stays favoured, with over one atom a nm² of its foreign elements on the face, through all the doses (in unlimited growth, the precursor's) of the last cycle, or of most of the last ones where they swing. One usually is after some dose, so a real film may be impure. Growth doesn't count as self-limited where a longer dose of the precursor, or of a co-reactant with Al or Zn, was found to raise the deposit steeply, to several layers. All four functionals put every checked deposition from a halide, a carbonyl or RuO4 too far uphill, by about half of its enthalpy's mean size, so a lack of growth, or etching, may be false even where they agree. This model missed our pass mark against published processes (70% of each outcome right, and temperatures within 50 K, better than guessing their median and 75% in order). So did an earlier version, whose cases guided its changes. It ran at its own doses, on flat faces, and is fitted to no case, but wasn't built blind to any. Growth counted, self-limited or not, at any temperature that the paper tried, unless one foreign solid stayed favoured. The figures are rev-vdW-DF2's. Its new cases are too few for a pass. Of 6 processes that grew the metal, it grew it in 3, but all of those are just old cases with one more dose. In 6 that grew an oxide or a nitride, it grew no metal, but nothing else either. For 7 precursors, its temperatures of decomposition were a mean 219 K from the published ones (42% of the absolute temperature; +162 K with its sign), or 120 K (23%; +40 K) if their carbon can become graphite, against 85 K for guessing their median. Many of the published ones are only upper bounds, and one is disputed. On the old cases, which are no test of the changes, it grew the metal in 19 of the 24 that did (RPBE in 4, and rev-vdW-DF2 in 2 if every adsorbate crowds every other), and wrongly in 3 of the 11 that didn't. It was off by 78 K (16%; +58 K) in 18 lowest reported temperatures of growth, against 47 K for guessing, and by 267 K (50%; +255 K) in 8 of decomposition, or 126 K (24%; +37 K) with graphite, against 86 K. Temperatures outside 50 to 650 °C count as those ends, and without graphite 9 of the 15 precursors didn't decompose below 650 °C. Most of the processes that grew the metal burn the ligands of Ru, Rh or Ir, and none confirms the model's growth from a chloride, or of a silicide or an aluminide. The model also missed our pass mark on published processes for Co, Cu, Ni, Pt, W and four nitrides, with no silicide or aluminide among them. They were listed beforehand, but the model was then changed after runs on closely related cycles, and a few weren't calculated. In rev-vdW-DF2 it grew the metal in 13 of 15 that did (7 if every adsorbate crowds every other, and 4 in RPBE), though two of those were only a Cu precursor's own decomposition. The count stayed at 13 until more of nitrogen's steps were added, which made it 14, but that came after these results had been seen, so the gain is no test. It grew the metal in just 2 of 12 more that had been set aside as poorer tests. It grew a conducting nitride in 2 of 10 that did, and only from 450 °C. Of 28 that gave an oxide, another nitride or nothing, it wrongly grew the conductor in 11 (4 with that crowding), and nothing in 14. With O₂ or O₃ as the only co-reactant, all 12 processes of Co, Cu, Ni and W really gave oxides, but it gave the metal in 7. It was off by a mean 122 K (23% of the absolute temperature; +89 K with its sign) in 11 lowest reported temperatures of growth, most of all on the nitrides, against 79 K for guessing their median. In 11 temperatures of decomposition, many only bounds and none on Cu or Ni, it was off by 264 K (51%; +264 K), or 135 K (26%; +84 K) with graphite, against 66 K. Those figures count as 650 °C the 2 that didn't grow below that, and the 7 that didn't decompose (1 with graphite)."], "members": [{"member": "C49-TiSi₂(021)", "note": "None up to 923 K in RPBE. Perhaps lower in rev-vdW-DF2, r²SCAN+rVV10 and optB88-vdW. The precursor's carbon has no sink in the model's main runs, so any that stays shuts the face, and limits the growth by assumption. A lack of deposition by the precursor alone, or a window's upper end, is therefore no sign that it's stable. In the other limit, if its carbon can also become graphite with no barrier, which may be too easy, the precursor alone first goes on depositing at 600 °C in rev-vdW-DF2. Only bare C atoms and chains become graphite, so any other fragments can jam the face, and delay that by over 100 K.", "rev-vdW-DF2": 323.0, "r²SCAN+rVV10": 323.0, "optB88-vdW": 323.0}, {"member": "C54-TiSi₂(111)", "note": "None up to 923 K in RPBE. Perhaps lower in rev-vdW-DF2 and optB88-vdW. Any metal from the precursor by itself grows at this compound face's rates, though it would soon cover the face, so such growth may be false. The precursor's carbon has no sink in the model's main runs, so any that stays shuts the face, and limits the growth by assumption. A lack of deposition by the precursor alone, or a window's upper end, is therefore no sign that it's stable. In the other limit, if its carbon can also become graphite with no barrier, which may be too easy, the precursor alone first goes on depositing at 150 °C in rev-vdW-DF2. Only bare C atoms and chains become graphite, so any other fragments can jam the face, and delay that by over 100 K. Near or below the simulated amounts of C*, DFT's layers rebuild the face or react, so their saturation is unsure, and a real face may go on reacting.", "rev-vdW-DF2": 323.0, "r²SCAN+rVV10": 348.0, "optB88-vdW": 323.0}, {"member": "C54-TiSi₂(131)", "note": "None up to 923 K in RPBE. Perhaps lower in rev-vdW-DF2, r²SCAN+rVV10 and optB88-vdW. The precursor's carbon has no sink in the model's main runs, so any that stays shuts the face, and limits the growth by assumption. A lack of deposition by the precursor alone, or a window's upper end, is therefore no sign that it's stable. In the other limit, if its carbon can also become graphite with no barrier, which may be too easy, the precursor alone first goes on depositing at 375 °C in rev-vdW-DF2. Only bare C atoms and chains become graphite, so any other fragments can jam the face, and delay that by over 100 K.", "rev-vdW-DF2": 323.0, "r²SCAN+rVV10": 323.0, "optB88-vdW": 323.0}, {"member": "TiSi(210)", "note": "None up to 923 K in RPBE. Perhaps lower in rev-vdW-DF2 and optB88-vdW. With shared crowding, 398 K. Any metal from the precursor by itself grows at this compound face's rates, though it would soon cover the face, so such growth may be false. The precursor's carbon has no sink in the model's main runs, so any that stays shuts the face, and limits the growth by assumption. A lack of deposition by the precursor alone, or a window's upper end, is therefore no sign that it's stable. In the other limit, if its carbon can also become graphite with no barrier, which may be too easy, the precursor alone first goes on depositing at 200 °C in rev-vdW-DF2. Only bare C atoms and chains become graphite, so any other fragments can jam the face, and delay that by over 100 K.", "rev-vdW-DF2": 323.0, "r²SCAN+rVV10": 398.0, "optB88-vdW": 323.0}, {"member": "Ti₅Si₃(0001)", "note": "None up to 923 K in RPBE. Perhaps lower in rev-vdW-DF2, r²SCAN+rVV10 and optB88-vdW. The precursor's carbon has no sink in the model's main runs, so any that stays shuts the face, and limits the growth by assumption. A lack of deposition by the precursor alone, or a window's upper end, is therefore no sign that it's stable. In the other limit, if its carbon can also become graphite with no barrier, which may be too easy, the precursor alone still stops up to 650 °C in rev-vdW-DF2. Other residues, or fragments that don't reach bare C, can still shut the face, so that is no sign of stability either.", "rev-vdW-DF2": 323.0, "r²SCAN+rVV10": 323.0, "optB88-vdW": 323.0}], "agreement": {"margin": 25.0, "all methods": {"on_each_member's_sign": {"agree": 5, "disagree": 0}, "on_each_pair's_order": {"agree": 0, "disagree": 0, "too_close_to_tell": 10}}, "r²SCAN+rVV10 against rev-vdW-DF2": {"on_each_member's_sign": {"agree": 5, "disagree": 0}, "on_each_pair's_order": {"agree": 0, "disagree": 0, "too_close_to_tell": 10}, "mean_difference": 20.0, "mean_absolute_difference_as_percent_of_the_mean_size": 6.2, "mean_absolute_difference_in_changes_between_members_as_percent_of_their_mean_size": null}, "optB88-vdW against rev-vdW-DF2": {"on_each_member's_sign": {"agree": 5, "disagree": 0}, "on_each_pair's_order": {"agree": 0, "disagree": 0, "too_close_to_tell": 10}, "mean_difference": 0.0, "mean_absolute_difference_as_percent_of_the_mean_size": 0.0, "mean_absolute_difference_in_changes_between_members_as_percent_of_their_mean_size": null}}}, {"quantity": "the lowest temperature at which the precursor by itself goes on depositing if its carbon can also become graphite with no barrier, in K", "methods_and_checks": ["Our own mean-field simulations of thermal ALD on one face of the film, every 25 °C from 50 to 650 °C, with rate constants from plane-wave DFT: rev-vdW-DF2's structures and vibrations, and each functional's single points. Doses are 10 Pa of the precursor for 2 s and 100 Pa of each co-reactant for 10 s. optB88-vdW is close kin to rev-vdW-DF2, and RPBE has no dispersion, which can give a molecule a false barrier to landing. The model has only the film's own surface and buries free carbon only where a quantity says so, so it can miss the decomposition that ends a real window. It assumes that by-products never return, so that an uphill cycle can run, that a dose of Si or B limits itself, and that just one layer of a compound film can react in a cycle, and mixes freely. It also assumes that H and a co-reactant's own species don't crowd the precursor's, though in DFT's layers they do. Many windows rest on that, so a note gives rev-vdW-DF2's value with shared crowding where it differs. Each cycle has its own list of steps, whose choice can change a carbon-bearing precursor's growth hundreds of times, and decide whether there is any. A full layer can jam, since a step's products need their whole size in it, which can give a false lack of growth. Growth can be very sensitive to those sizes: making one residue 7% smaller cut one cycle's a hundredfold, and giving fragments that differ only in H their own sizes, in place of one, moved some onsets by over 200 K, in several functionals alike. Growth counts as the film's where it's near its composition, the precursor doesn't go on depositing with its residues, and no one foreign solid stays favoured, with over one atom a nm² of its foreign elements on the face, through all the doses (in unlimited growth, the precursor's) of the last cycle, or of most of the last ones where they swing. One usually is after some dose, so a real film may be impure. Growth doesn't count as self-limited where a longer dose of the precursor, or of a co-reactant with Al or Zn, was found to raise the deposit steeply, to several layers. All four functionals put every checked deposition from a halide, a carbonyl or RuO4 too far uphill, by about half of its enthalpy's mean size, so a lack of growth, or etching, may be false even where they agree. This model missed our pass mark against published processes (70% of each outcome right, and temperatures within 50 K, better than guessing their median and 75% in order). So did an earlier version, whose cases guided its changes. It ran at its own doses, on flat faces, and is fitted to no case, but wasn't built blind to any. Growth counted, self-limited or not, at any temperature that the paper tried, unless one foreign solid stayed favoured. The figures are rev-vdW-DF2's. Its new cases are too few for a pass. Of 6 processes that grew the metal, it grew it in 3, but all of those are just old cases with one more dose. In 6 that grew an oxide or a nitride, it grew no metal, but nothing else either. For 7 precursors, its temperatures of decomposition were a mean 219 K from the published ones (42% of the absolute temperature; +162 K with its sign), or 120 K (23%; +40 K) if their carbon can become graphite, against 85 K for guessing their median. Many of the published ones are only upper bounds, and one is disputed. On the old cases, which are no test of the changes, it grew the metal in 19 of the 24 that did (RPBE in 4, and rev-vdW-DF2 in 2 if every adsorbate crowds every other), and wrongly in 3 of the 11 that didn't. It was off by 78 K (16%; +58 K) in 18 lowest reported temperatures of growth, against 47 K for guessing, and by 267 K (50%; +255 K) in 8 of decomposition, or 126 K (24%; +37 K) with graphite, against 86 K. Temperatures outside 50 to 650 °C count as those ends, and without graphite 9 of the 15 precursors didn't decompose below 650 °C. Most of the processes that grew the metal burn the ligands of Ru, Rh or Ir, and none confirms the model's growth from a chloride, or of a silicide or an aluminide. The model also missed our pass mark on published processes for Co, Cu, Ni, Pt, W and four nitrides, with no silicide or aluminide among them. They were listed beforehand, but the model was then changed after runs on closely related cycles, and a few weren't calculated. In rev-vdW-DF2 it grew the metal in 13 of 15 that did (7 if every adsorbate crowds every other, and 4 in RPBE), though two of those were only a Cu precursor's own decomposition. The count stayed at 13 until more of nitrogen's steps were added, which made it 14, but that came after these results had been seen, so the gain is no test. It grew the metal in just 2 of 12 more that had been set aside as poorer tests. It grew a conducting nitride in 2 of 10 that did, and only from 450 °C. Of 28 that gave an oxide, another nitride or nothing, it wrongly grew the conductor in 11 (4 with that crowding), and nothing in 14. With O₂ or O₃ as the only co-reactant, all 12 processes of Co, Cu, Ni and W really gave oxides, but it gave the metal in 7. It was off by a mean 122 K (23% of the absolute temperature; +89 K with its sign) in 11 lowest reported temperatures of growth, most of all on the nitrides, against 79 K for guessing their median. In 11 temperatures of decomposition, many only bounds and none on Cu or Ni, it was off by 264 K (51%; +264 K), or 135 K (26%; +84 K) with graphite, against 66 K. Those figures count as 650 °C the 2 that didn't grow below that, and the 7 that didn't decompose (1 with graphite)."], "members": [{"member": "C49-TiSi₂(021)", "note": "No temperature can be given in RPBE. With shared crowding, none. The precursor's carbon has no sink in the model's main runs, so any that stays shuts the face, and limits the growth by assumption. A lack of deposition by the precursor alone, or a window's upper end, is therefore no sign that it's stable. In the other limit, if its carbon can also become graphite with no barrier, which may be too easy, the precursor alone first goes on depositing at 600 °C in rev-vdW-DF2. Only bare C atoms and chains become graphite, so any other fragments can jam the face, and delay that by over 100 K.", "rev-vdW-DF2": 873.0, "r²SCAN+rVV10": 923.0, "optB88-vdW": 898.0}, {"member": "C54-TiSi₂(111)", "note": "No temperature can be given in RPBE. Any metal from the precursor by itself grows at this compound face's rates, though it would soon cover the face, so such growth may be false. The precursor's carbon has no sink in the model's main runs, so any that stays shuts the face, and limits the growth by assumption. A lack of deposition by the precursor alone, or a window's upper end, is therefore no sign that it's stable. In the other limit, if its carbon can also become graphite with no barrier, which may be too easy, the precursor alone first goes on depositing at 150 °C in rev-vdW-DF2. Only bare C atoms and chains become graphite, so any other fragments can jam the face, and delay that by over 100 K. Near or below the simulated amounts of C*, DFT's layers rebuild the face or react, so their saturation is unsure, and a real face may go on reacting.", "rev-vdW-DF2": 423.0, "r²SCAN+rVV10": 448.0, "optB88-vdW": 423.0}, {"member": "C54-TiSi₂(131)", "note": "No temperature can be given in RPBE. With shared crowding, 623 K. The precursor's carbon has no sink in the model's main runs, so any that stays shuts the face, and limits the growth by assumption. A lack of deposition by the precursor alone, or a window's upper end, is therefore no sign that it's stable. In the other limit, if its carbon can also become graphite with no barrier, which may be too easy, the precursor alone first goes on depositing at 375 °C in rev-vdW-DF2. Only bare C atoms and chains become graphite, so any other fragments can jam the face, and delay that by over 100 K.", "rev-vdW-DF2": 648.0, "r²SCAN+rVV10": 923.0, "optB88-vdW": 673.0}, {"member": "TiSi(210)", "note": "No temperature can be given in RPBE. With shared crowding, 498 K. Any metal from the precursor by itself grows at this compound face's rates, though it would soon cover the face, so such growth may be false. The precursor's carbon has no sink in the model's main runs, so any that stays shuts the face, and limits the growth by assumption. A lack of deposition by the precursor alone, or a window's upper end, is therefore no sign that it's stable. In the other limit, if its carbon can also become graphite with no barrier, which may be too easy, the precursor alone first goes on depositing at 200 °C in rev-vdW-DF2. Only bare C atoms and chains become graphite, so any other fragments can jam the face, and delay that by over 100 K.", "rev-vdW-DF2": 473.0, "r²SCAN+rVV10": 523.0, "optB88-vdW": 498.0}, {"member": "Ti₅Si₃(0001)", "note": "No temperature can be given in rev-vdW-DF2, r²SCAN+rVV10, optB88-vdW and RPBE. The precursor's carbon has no sink in the model's main runs, so any that stays shuts the face, and limits the growth by assumption. A lack of deposition by the precursor alone, or a window's upper end, is therefore no sign that it's stable. In the other limit, if its carbon can also become graphite with no barrier, which may be too easy, the precursor alone still stops up to 650 °C in rev-vdW-DF2. Other residues, or fragments that don't reach bare C, can still shut the face, so that is no sign of stability either."}], "agreement": {"margin": 25.0, "all methods": {"on_each_member's_sign": {"agree": 4, "disagree": 0}, "on_each_pair's_order": {"agree": 5, "disagree": 0, "too_close_to_tell": 1}}, "r²SCAN+rVV10 against rev-vdW-DF2": {"on_each_member's_sign": {"agree": 4, "disagree": 0}, "on_each_pair's_order": {"agree": 5, "disagree": 0, "too_close_to_tell": 1}, "mean_difference": 100.0, "mean_absolute_difference_as_percent_of_the_mean_size": 16.5, "mean_absolute_difference_in_changes_between_members_as_percent_of_their_mean_size": 49.2}, "optB88-vdW against rev-vdW-DF2": {"on_each_member's_sign": {"agree": 4, "disagree": 0}, "on_each_pair's_order": {"agree": 6, "disagree": 0}, "mean_difference": 18.8, "mean_absolute_difference_as_percent_of_the_mean_size": 3.1, "mean_absolute_difference_in_changes_between_members_as_percent_of_their_mean_size": 4.9}}}, {"quantity": "the width of the film's window of self-limited growth up to 400 °C, in K (25 for each temperature in it)", "methods_and_checks": ["Our own mean-field simulations of thermal ALD on one face of the film, every 25 °C from 50 to 650 °C, with rate constants from plane-wave DFT: rev-vdW-DF2's structures and vibrations, and each functional's single points. Doses are 10 Pa of the precursor for 2 s and 100 Pa of each co-reactant for 10 s. optB88-vdW is close kin to rev-vdW-DF2, and RPBE has no dispersion, which can give a molecule a false barrier to landing. The model has only the film's own surface and buries free carbon only where a quantity says so, so it can miss the decomposition that ends a real window. It assumes that by-products never return, so that an uphill cycle can run, that a dose of Si or B limits itself, and that just one layer of a compound film can react in a cycle, and mixes freely. It also assumes that H and a co-reactant's own species don't crowd the precursor's, though in DFT's layers they do. Many windows rest on that, so a note gives rev-vdW-DF2's value with shared crowding where it differs. Each cycle has its own list of steps, whose choice can change a carbon-bearing precursor's growth hundreds of times, and decide whether there is any. A full layer can jam, since a step's products need their whole size in it, which can give a false lack of growth. Growth can be very sensitive to those sizes: making one residue 7% smaller cut one cycle's a hundredfold, and giving fragments that differ only in H their own sizes, in place of one, moved some onsets by over 200 K, in several functionals alike. Growth counts as the film's where it's near its composition, the precursor doesn't go on depositing with its residues, and no one foreign solid stays favoured, with over one atom a nm² of its foreign elements on the face, through all the doses (in unlimited growth, the precursor's) of the last cycle, or of most of the last ones where they swing. One usually is after some dose, so a real film may be impure. Growth doesn't count as self-limited where a longer dose of the precursor, or of a co-reactant with Al or Zn, was found to raise the deposit steeply, to several layers. All four functionals put every checked deposition from a halide, a carbonyl or RuO4 too far uphill, by about half of its enthalpy's mean size, so a lack of growth, or etching, may be false even where they agree. This model missed our pass mark against published processes (70% of each outcome right, and temperatures within 50 K, better than guessing their median and 75% in order). So did an earlier version, whose cases guided its changes. It ran at its own doses, on flat faces, and is fitted to no case, but wasn't built blind to any. Growth counted, self-limited or not, at any temperature that the paper tried, unless one foreign solid stayed favoured. The figures are rev-vdW-DF2's. Its new cases are too few for a pass. Of 6 processes that grew the metal, it grew it in 3, but all of those are just old cases with one more dose. In 6 that grew an oxide or a nitride, it grew no metal, but nothing else either. For 7 precursors, its temperatures of decomposition were a mean 219 K from the published ones (42% of the absolute temperature; +162 K with its sign), or 120 K (23%; +40 K) if their carbon can become graphite, against 85 K for guessing their median. Many of the published ones are only upper bounds, and one is disputed. On the old cases, which are no test of the changes, it grew the metal in 19 of the 24 that did (RPBE in 4, and rev-vdW-DF2 in 2 if every adsorbate crowds every other), and wrongly in 3 of the 11 that didn't. It was off by 78 K (16%; +58 K) in 18 lowest reported temperatures of growth, against 47 K for guessing, and by 267 K (50%; +255 K) in 8 of decomposition, or 126 K (24%; +37 K) with graphite, against 86 K. Temperatures outside 50 to 650 °C count as those ends, and without graphite 9 of the 15 precursors didn't decompose below 650 °C. Most of the processes that grew the metal burn the ligands of Ru, Rh or Ir, and none confirms the model's growth from a chloride, or of a silicide or an aluminide. The model also missed our pass mark on published processes for Co, Cu, Ni, Pt, W and four nitrides, with no silicide or aluminide among them. They were listed beforehand, but the model was then changed after runs on closely related cycles, and a few weren't calculated. In rev-vdW-DF2 it grew the metal in 13 of 15 that did (7 if every adsorbate crowds every other, and 4 in RPBE), though two of those were only a Cu precursor's own decomposition. The count stayed at 13 until more of nitrogen's steps were added, which made it 14, but that came after these results had been seen, so the gain is no test. It grew the metal in just 2 of 12 more that had been set aside as poorer tests. It grew a conducting nitride in 2 of 10 that did, and only from 450 °C. Of 28 that gave an oxide, another nitride or nothing, it wrongly grew the conductor in 11 (4 with that crowding), and nothing in 14. With O₂ or O₃ as the only co-reactant, all 12 processes of Co, Cu, Ni and W really gave oxides, but it gave the metal in 7. It was off by a mean 122 K (23% of the absolute temperature; +89 K with its sign) in 11 lowest reported temperatures of growth, most of all on the nitrides, against 79 K for guessing their median. In 11 temperatures of decomposition, many only bounds and none on Cu or Ni, it was off by 264 K (51%; +264 K), or 135 K (26%; +84 K) with graphite, against 66 K. Those figures count as 650 °C the 2 that didn't grow below that, and the 7 that didn't decompose (1 with graphite)."], "members": [{"member": "C49-TiSi₂(021)", "note": "The precursor's carbon has no sink in the model's main runs, so any that stays shuts the face, and limits the growth by assumption. A lack of deposition by the precursor alone, or a window's upper end, is therefore no sign that it's stable. In the other limit, if its carbon can also become graphite with no barrier, which may be too easy, the precursor alone first goes on depositing at 600 °C in rev-vdW-DF2. Only bare C atoms and chains become graphite, so any other fragments can jam the face, and delay that by over 100 K.", "rev-vdW-DF2": 0.0, "r²SCAN+rVV10": 0.0, "optB88-vdW": 0.0, "RPBE": 0.0}, {"member": "C54-TiSi₂(111)", "note": "Any metal from the precursor by itself grows at this compound face's rates, though it would soon cover the face, so such growth may be false. The precursor's carbon has no sink in the model's main runs, so any that stays shuts the face, and limits the growth by assumption. A lack of deposition by the precursor alone, or a window's upper end, is therefore no sign that it's stable. In the other limit, if its carbon can also become graphite with no barrier, which may be too easy, the precursor alone first goes on depositing at 150 °C in rev-vdW-DF2. Only bare C atoms and chains become graphite, so any other fragments can jam the face, and delay that by over 100 K. Near or below the simulated amounts of C* and Si*, DFT's layers rebuild the face or react, so their saturation is unsure, and a real face may go on reacting.", "rev-vdW-DF2": 0.0, "r²SCAN+rVV10": 0.0, "optB88-vdW": 0.0, "RPBE": 0.0}, {"member": "C54-TiSi₂(131)", "note": "The precursor's carbon has no sink in the model's main runs, so any that stays shuts the face, and limits the growth by assumption. A lack of deposition by the precursor alone, or a window's upper end, is therefore no sign that it's stable. In the other limit, if its carbon can also become graphite with no barrier, which may be too easy, the precursor alone first goes on depositing at 375 °C in rev-vdW-DF2. Only bare C atoms and chains become graphite, so any other fragments can jam the face, and delay that by over 100 K. Near or below the simulated amounts of Si*, DFT's layers rebuild the face or react, so their saturation is unsure, and a real face may go on reacting.", "rev-vdW-DF2": 0.0, "r²SCAN+rVV10": 0.0, "optB88-vdW": 0.0, "RPBE": 0.0}, {"member": "TiSi(210)", "note": "Any metal from the precursor by itself grows at this compound face's rates, though it would soon cover the face, so such growth may be false. The precursor's carbon has no sink in the model's main runs, so any that stays shuts the face, and limits the growth by assumption. A lack of deposition by the precursor alone, or a window's upper end, is therefore no sign that it's stable. In the other limit, if its carbon can also become graphite with no barrier, which may be too easy, the precursor alone first goes on depositing at 200 °C in rev-vdW-DF2. Only bare C atoms and chains become graphite, so any other fragments can jam the face, and delay that by over 100 K.", "rev-vdW-DF2": 0.0, "r²SCAN+rVV10": 0.0, "optB88-vdW": 0.0, "RPBE": 0.0}, {"member": "Ti₅Si₃(0001)", "note": "The precursor's carbon has no sink in the model's main runs, so any that stays shuts the face, and limits the growth by assumption. A lack of deposition by the precursor alone, or a window's upper end, is therefore no sign that it's stable. In the other limit, if its carbon can also become graphite with no barrier, which may be too easy, the precursor alone still stops up to 650 °C in rev-vdW-DF2. Other residues, or fragments that don't reach bare C, can still shut the face, so that is no sign of stability either.", "rev-vdW-DF2": 0.0, "r²SCAN+rVV10": 0.0, "optB88-vdW": 0.0, "RPBE": 0.0}], "agreement": {"margin": 25.0, "all methods but RPBE": {"on_each_member's_sign": {"agree": 0, "disagree": 0, "too_close_to_tell": 5}, "on_each_pair's_order": {"agree": 0, "disagree": 0, "too_close_to_tell": 10}}, "all methods": {"on_each_member's_sign": {"agree": 0, "disagree": 0, "too_close_to_tell": 5}, "on_each_pair's_order": {"agree": 0, "disagree": 0, "too_close_to_tell": 10}}, "r²SCAN+rVV10 against rev-vdW-DF2": {"on_each_member's_sign": {"agree": 0, "disagree": 0, "too_close_to_tell": 5}, "on_each_pair's_order": {"agree": 0, "disagree": 0, "too_close_to_tell": 10}, "mean_difference": 0.0, "mean_absolute_difference_as_percent_of_the_mean_size": null, "mean_absolute_difference_in_changes_between_members_as_percent_of_their_mean_size": null}, "optB88-vdW against rev-vdW-DF2": {"on_each_member's_sign": {"agree": 0, "disagree": 0, "too_close_to_tell": 5}, "on_each_pair's_order": {"agree": 0, "disagree": 0, "too_close_to_tell": 10}, "mean_difference": 0.0, "mean_absolute_difference_as_percent_of_the_mean_size": null, "mean_absolute_difference_in_changes_between_members_as_percent_of_their_mean_size": null}, "RPBE against rev-vdW-DF2": {"on_each_member's_sign": {"agree": 0, "disagree": 0, "too_close_to_tell": 5}, "on_each_pair's_order": {"agree": 0, "disagree": 0, "too_close_to_tell": 10}, "mean_difference": 0.0, "mean_absolute_difference_as_percent_of_the_mean_size": null, "mean_absolute_difference_in_changes_between_members_as_percent_of_their_mean_size": null}}}]}